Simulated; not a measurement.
{"formula": "Nb2V3Ga", "space_group": "P6_3/mmc", "property": "Bader charges", "method": {"name": "r²SCAN, with Bader's analysis of the density", "program": "our DFT code", "known_error": "In our tests on over 100 crystals, our DFT code's and VASP's mean charges of an element differed by 0.01 e in the median, and by about 0.3 e at most, in perchlorates, where our DFT code's match a calculation with all the electrons."}, "notes": ["A Bader charge is not an oxidation state: in a salt it's usually smaller, and in an alloy it also counts how the atoms share the space.", "Our own script averages the atoms' charges, and gives any maximum of the density on a bond between two like atoms of a non-metal or metalloid to those atoms.", "Electrons between the atoms, as in an electride, count as an atom's unless the density has a maximum there."], "structure": {"cell": {"a": 4.905, "c": 8.654}, "sites": [["Nb", "4f", "1/3", "2/3", 0.061], ["V", "6h", 0.8283, 0.6566, 0.25], ["Ga", "2a", 0, 0, 0]], "relaxed_in": "r²SCAN", "starting_structure": "a guess, made by putting other elements into another crystal's structure, and relaxing or resizing it with learned potentials"}, "values": {"mean_charges_e": {"Nb": 0.46, "V": 0.04, "Ga": -1.04}, "mean_basin_volumes_Å3": {"Nb": 16.9, "V": 13.2, "Ga": 16.8}}, "ground_state": {"method": "r²SCAN", "program": "our DFT code", "energy_above_hull_meV_per_atom": 25, "magnetic_order": "none"}, "run_times": {"this_property": ["Our DFT code, r²SCAN single point with Bader charges (12 atoms, 600 k-points): 28 s on 4 vCPUs (AMD EPYC)."]}}